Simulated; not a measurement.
{"subject": "Segregation of Si to the Σ5 (310)[001] symmetric tilt boundary of Mo (bcc)", "series": ["Guests at the Σ5 (310)[001] symmetric tilt boundary of Mo (bcc), in which the guest changes", "Si at the grain boundaries of Mo (bcc), in which the boundary changes", "Si at the Σ5 (310)[001] symmetric tilt boundary of bcc metals, in which the host changes"], "method": "Plane-wave PAW r²SCAN, at a cutoff of 450 eV, with no spin–orbit coupling, zero-point energy or entropy. The periodic cell has 130 sites and one guest for every 0.78 nm² of the boundary, 9.3 Å from its images. Its size is fixed, and its second boundary, whose atoms are held, is 13.2 Å away. The learned potential PET-MAD proposed forms at the boundary from 56 starts. r²SCAN relaxed 6 of those forms, mostly the likeliest to be lowest. The perfect crystal, in a cell of 128 sites, was searched likewise. The starts had the guest both on sites and in holes, and an atom that it replaces goes to the perfect crystal. A guest beside a vacancy wasn't tried, and a large one may lie lower there. Relaxations ran to 0.015 eV/Å, looser than the program's default, on 5 k-points with a Gaussian smearing of 0.25 eV. Each energy is a single point on 26 k-points, at a smearing of 0.15 eV, with a search for lower electronic states, extrapolated to no smearing. In those the program solves a few k-points and interpolates to the rest, which isn't its default, and the search's trials take a coarser mesh. The other cells' meshes are about as dense. The other methods are such single points on r²SCAN's lowest structures, scaled to their own volume of Mo: PBEsol (300 eV, lengths × 0.9932) and RPBE (300 eV, lengths × 1.008). Neighbours are an element's atoms up to 1.25 times as far as its nearest. A segregation energy is a form's energy less that of the guest's lowest form in the perfect crystal, so a negative one means that the boundary binds it. Whether the guest would dissolve or precipitate isn't tested.", "known_errors": "In our tests on 14 cases in metals, twice the area moved the lowest segregation energy by 0.04 eV on average (6% of the mean size, and at most 0.20 eV), and the change in the work of separation by 0.05 eV on average (5% of the mean size, and at most 0.39 eV). Harder searches on other potentials found a form over 0.05 eV lower, in the bulk or at the boundary, in none of 40 random cases, and on the faces in 1 of 40.", "lab_check": "This sort missed its lab check, of segregation energies in metals. Differences between guests' enthalpies in one metal were off by 0.43 eV, or 139% of their measured size. The median of three of our higher-energy boundaries stood for a polycrystal. Ours is the lowest site's energy at 0 K, while a measurement is made hot, and averages over many sites.", "clean_boundary": {"method": "r²SCAN", "crystal": "bcc", "sigma": 5, "disorientation_deg": 36.87, "energy_J_m2": 1.835, "excess_volume_A": 0.24, "work_of_separation_J_m2": 4.91, "roomiest_hole_radius_A": 2.19, "roomiest_hole_radius_in_the_bulk_A": 1.76, "repeat_in_coincidence_cells": 1, "found_by": "A search of 1,734 trials on interatomic potentials, ranked by the learned PET-MAD, varied the grains' slide, the boundary's number of atoms and its repeat, at the crystal's composition. r²SCAN relaxed the lowest candidates, and this is the lowest of those that ended soundly, or the simplest that ties with it."}, "in_the_perfect_crystal": [{"form": "in place of Mo", "r²SCAN": {"site_without_the_guest": {"neighbours": "14 Mo at a mean 2.91 Å", "Voronoi_volume_A3": 15.6}, "guest_to_neighbours_A": {"Mo": [2.74, 2.74, 2.74, 2.74, 2.74, 2.74, 2.74, 2.74, 3.11, 3.11, 3.11, 3.11, 3.11, 3.11]}, "guest_Voronoi_volume_A3": 15.6, "largest_move_of_the_host_A": 0.04, "guest_Bader_charge_e": -0.56}}], "at_the_boundary": [{"form": "in place of Mo, 1.2 Å from the plane", "such_places_per_nm2": 12.74, "r²SCAN": {"site_without_the_guest": {"neighbours": "11 Mo at a mean 2.87 Å", "Voronoi_volume_A3": 16.4}, "guest_to_neighbours_A": {"Mo": [2.52, 2.58, 2.59, 2.61, 2.68, 2.71, 2.94, 2.96, 2.98, 2.98]}, "guest_Voronoi_volume_A3": 15.7, "largest_move_of_the_host_A": 0.13, "guest_Bader_charge_e": -0.56, "segregation_energy_eV": -0.58}}, {"form": "in place of Mo, on the plane (the roomiest site)", "such_places_per_nm2": 6.37, "r²SCAN": {"site_without_the_guest": {"neighbours": "12 Mo at a mean 2.95 Å", "Voronoi_volume_A3": 17.3}, "guest_off_that_site_A": 0.37, "guest_to_neighbours_A": {"Mo": [2.56, 2.59, 2.61, 2.62, 2.71, 2.86, 2.91, 3.02, 3.12]}, "guest_Voronoi_volume_A3": 16.8, "largest_move_of_the_host_A": 0.13, "guest_Bader_charge_e": -0.52, "segregation_energy_eV": -0.14}}, {"form": "in place of Mo, 2.1 Å from the plane", "such_places_per_nm2": 12.74, "r²SCAN": {"site_without_the_guest": {"neighbours": "13 Mo at a mean 2.90 Å", "Voronoi_volume_A3": 16.0}, "guest_to_neighbours_A": {"Mo": [2.66, 2.66, 2.68, 2.69, 2.7, 2.72, 2.79, 3.02, 3.06, 3.06, 3.1, 3.11, 3.15]}, "guest_Voronoi_volume_A3": 15.8, "largest_move_of_the_host_A": 0.08, "guest_Bader_charge_e": -0.61, "segregation_energy_eV": -0.14}}, {"form": "interstitial, on the plane", "such_places_per_nm2": 6.37, "r²SCAN": {"nearest_site_of_the_clean_cell_A": 1.99, "guest_to_neighbours_A": {"Mo": [2.36, 2.36, 2.47, 2.47, 2.48, 2.49, 2.51, 2.52]}, "guest_Voronoi_volume_A3": 12.2, "largest_move_of_the_host_A": 0.39, "guest_Bader_charge_e": -0.64, "segregation_energy_eV": -0.09}}, {"form": "in place of Mo, 3.1 Å from the plane (the tightest site)", "such_places_per_nm2": 12.74, "r²SCAN": {"site_without_the_guest": {"neighbours": "13 Mo at a mean 2.88 Å", "Voronoi_volume_A3": 15.6}, "guest_to_neighbours_A": {"Mo": [2.68, 2.69, 2.71, 2.71, 2.71, 2.73, 2.75, 2.77, 3.06, 3.07, 3.09, 3.14, 3.16]}, "guest_Voronoi_volume_A3": 15.5, "largest_move_of_the_host_A": 0.05, "guest_Bader_charge_e": -0.56, "segregation_energy_eV": 0.04}}, {"form": "interstitial, 0.7 Å from the plane", "such_places_per_nm2": 12.74, "r²SCAN": {"nearest_site_of_the_clean_cell_A": 1.14, "guest_to_neighbours_A": {"Mo": [2.34, 2.38, 2.5, 2.52, 2.56, 2.63, 2.68, 2.68]}, "guest_Voronoi_volume_A3": 13.6, "largest_move_of_the_host_A": 1.24, "guest_Bader_charge_e": -0.52, "segregation_energy_eV": 0.64}}], "lowest_form": {"segregation_energy_eV": {"r²SCAN": -0.58, "PBEsol": -0.48, "RPBE": -0.53}, "agreement": "The methods agree on the sign. In r²SCAN, PBEsol and RPBE the boundary binds the guest. They span 0.10 eV, or 17% of the largest."}, "cohesion": {"method": "The cell is parted at the weakest cut that was found for the clean boundary (others may be as weak) by 13 Å of vacuum, with a dipole correction, and relaxed. The change in the work of separation is the guest's energy on the faces less that in its lowest form at the boundary (Rice and Wang's measure), so a positive one strengthens it and a negative one embrittles it. This is ideal brittle parting, with no plasticity, and it matters only as far as the guest gathers there. r²SCAN relaxed 3 of the potential's forms on the faces.", "lab_check": "This sort passed its lab check, of the sign of a guest's effect on cohesion in metals. Most of those measurements are loose, and the size of the change is unchecked.", "with_the_guest_in_its_lowest_form_on_or_just_under_either_face": {"form": "added, 0.8 Å beyond the outermost plane of a face", "r²SCAN": {"guest_to_neighbours_A": {"Mo": [2.54, 2.54, 2.57, 2.57, 2.75, 3.08]}, "largest_move_of_the_host_A": 0.11, "guest_Bader_charge_e": -0.63, "change_in_work_function_eV": 0.19, "segregation_energy_eV": -1.6}, "change_in_work_of_separation_eV_per_guest": {"r²SCAN": -1.02, "PBEsol": -0.95, "RPBE": -0.95}, "at_this_coverage": {"r²SCAN": {"J_m2": -0.21, "percent_of_the_clean_work": -4.2}}, "agreement": "The methods agree on the sign. In r²SCAN, PBEsol and RPBE it lowers the work of separation of the boundary. They span 0.07 eV, or 7% of the largest."}, "with_the_guest_left_where_that_cut_finds_it": {"form": "in place of Mo, in the outermost plane of a face", "r²SCAN": {"site_without_the_guest": {"neighbours": "7 Mo at a mean 2.79 Å"}, "guest_to_neighbours_A": {"Mo": [2.57, 2.57, 2.59, 2.59, 2.81, 3.1, 3.11, 3.13]}, "largest_move_of_the_host_A": 0.08, "guest_Bader_charge_e": -0.6, "change_in_work_function_eV": 0.05, "segregation_energy_eV": -1.59}, "change_in_work_of_separation_eV_per_guest": {"r²SCAN": -1.02, "PBEsol": -0.98, "RPBE": -0.93}, "at_this_coverage": {"r²SCAN": {"J_m2": -0.21, "percent_of_the_clean_work": -4.2}}, "agreement": "The methods agree on the sign. In r²SCAN, PBEsol and RPBE it lowers the work of this parting, which isn't the easiest. They span 0.09 eV, or 9% of the largest."}}, "structure": {"about": "The lowest form at the boundary, relaxed in r²SCAN, in Å, from the guest outwards. The boundary is normal to z.", "cell": [[7.877, 4.982, 0.0], [-7.877, 4.982, 0.0], [0.0, 0.0, 26.391]], "atoms": "Si 0.00 0.00 0.00; Mo 0.60 -0.15 2.45; Mo 1.54 0.97 -1.84; Mo -1.64 0.94 -1.77; Mo -1.32 1.83 1.33; Mo 1.52 -2.06 -0.78; Mo -1.60 -2.05 -0.75; Mo -0.06 -1.06 -2.74; Mo 1.82 1.93 1.32; Mo 2.97 -0.06 0.11; Mo -0.04 2.88 -0.76; Mo -3.30 -0.09 0.14; Mo 0.24 -3.07 1.33; Mo -2.54 -0.13 2.54; Mo -1.04 -2.12 3.44; Mo -0.07 1.94 -3.78; Mo 3.10 -1.08 -2.80; Mo 3.11 2.92 -0.78; Mo -3.21 -1.07 -2.78; Mo -2.89 -3.04 1.33; Mo -3.21 2.91 -0.77; Mo -0.07 -4.05 -1.77; Mo 0.54 2.86 3.42; Mo 2.11 -2.10 3.42; Mo 3.81 -0.12 2.50; Mo -1.01 0.89 4.42; Mo 2.12 0.89 4.40; Mo 1.51 -0.07 -4.77; Mo -1.64 -0.06 -4.76; Mo 1.52 3.92 -2.79; Mo -4.49 1.93 1.34; Mo -1.63 3.91 -2.78; Mo 1.51 -3.05 -3.76; Mo 4.67 0.95 -1.78; Mo -1.64 -3.05 -3.76; Mo -2.60 2.87 3.40; Mo -4.79 0.94 -1.78; Mo 3.10 1.93 -3.78; Mo -3.22 1.93 -3.76; Mo 0.56 -1.10 5.42; Mo -4.19 -2.12 3.43; Mo 0.56 -4.08 4.43; Mo -0.07 -2.06 -5.75; Mo -2.59 -1.11 5.44; Mo 6.14 -0.09 0.13; Mo -4.17 0.91 4.43; Mo -5.66 -0.12 2.52; Mo -6.45 -0.08 0.12; Mo 1.51 2.92 -5.77; Mo 4.66 -0.06 -4.76; Mo 3.70 -1.10 5.43; Mo -1.65 2.92 -5.77; Mo 0.56 1.89 6.41; Mo -1.02 3.87 5.43; Mo -4.79 -0.06 -4.76; Mo -0.07 0.93 -6.76; Mo -0.07 4.92 -4.76; Mo 3.08 -2.07 -5.78; Mo -3.21 -2.06 -5.77; Mo 5.28 0.90 4.43; Mo -2.59 1.90 6.41; Mo -1.01 -3.09 6.42; Mo 6.95 -0.12 2.51; Mo 2.14 -3.09 6.42; Mo -1.01 -0.10 7.41; Mo 3.08 0.93 -6.76; Mo -3.22 0.93 -6.76; Mo 3.71 1.89 6.42; Mo 2.14 -0.09 7.40; Mo 1.50 -1.06 -7.75; Mo -5.75 -1.11 5.43; Mo -1.64 -1.06 -7.75; Mo -4.16 -0.09 7.41; Mo -0.07 3.92 -7.75; Mo 0.57 -2.09 8.42; Mo -1.01 2.89 8.42; Mo -2.59 -2.09 8.42; Mo 1.50 1.91 -8.76; Mo 4.66 -1.06 -7.75; Mo 5.29 -0.09 7.41; Mo -1.66 1.91 -8.76; Mo 2.14 2.89 8.42; Mo -4.80 -1.06 -7.75; Mo 6.23 0.93 -6.76; Mo -0.08 -3.07 -8.75; Mo -6.37 0.93 -6.76; Mo 3.72 -2.09 8.42; Mo 0.57 0.90 9.41; Mo -0.06 -0.06 -9.75; Mo -2.58 0.90 9.41; Mo 4.65 1.91 -8.76; Mo 3.72 0.90 9.41; Mo -4.81 1.91 -8.76; Mo 3.09 -0.06 -9.75; Mo -3.21 -0.06 -9.75; Mo -1.00 -4.08 9.42; Mo -7.31 -0.10 7.41; Mo -1.00 -1.08 10.40; Mo 2.15 -1.08 10.40; Mo 1.41 -2.06 -10.68; Mo -1.74 -2.06 -10.68; Mo -5.73 0.90 9.42; Mo -0.17 2.92 -10.68; Mo 0.57 3.90 10.40; Mo -4.15 -1.08 10.40; Mo 2.98 2.92 -10.68; Mo 6.24 -0.06 -9.75; Mo -0.99 1.90 11.41; Mo -6.36 -0.06 -9.75; Mo 5.30 -1.08 10.40; Mo 2.16 1.90 11.41; Mo 4.56 -2.06 -10.68; Mo 0.58 -3.08 11.41; Mo -1.32 0.88 -11.87; Mo 1.83 0.88 -11.87; Mo -2.57 -3.08 11.41; Mo -4.14 1.90 11.41; Mo 0.57 -0.07 12.41; Mo 0.25 -4.10 -11.87; Mo -2.58 -0.07 12.41; Mo -4.47 0.88 -11.87; Mo 4.98 0.88 -11.87; Mo 3.72 -0.07 12.41; Mo -0.90 -2.06 -13.06; Mo 0.68 2.92 -13.06; Mo 2.25 -2.06 -13.06; Mo -2.47 2.92 -13.06; Mo -5.73 -0.07 12.41; Mo -4.05 -2.06 -13.06; Mo 6.87 -0.07 12.41"}, "run_times": ["relaxations with the learned potential PET-MAD, which propose the guest's sites, 3 runs (128 to 130 atoms): 60 to 248 s each on 16 vCPUs (AMD EPYC, Intel Xeon).", "r²SCAN relaxation, 14 runs (128 to 131 atoms): 150 to 562 s each on 8 vCPUs (AMD EPYC).", "r²SCAN single point, with a search for lower electronic states, in the DFT code, 2 runs (128 to 130 atoms): 340 to 596 s each on 16 vCPUs (AMD EPYC).", "r²SCAN single point, with a search for lower electronic states, in the DFT code, 6 runs (128 to 131 atoms): 38 to 69 s each on one H200.", "PBEsol stresses of the perfect crystal, for its lattice, in the DFT code (1 atoms): 5 s on 16 vCPUs (AMD EPYC).", "PBEsol single point, with a search for lower electronic states, in the DFT code, 3 runs (128 to 130 atoms): 25 to 28 s each on one H200.", "PBEsol single point, with a search for lower electronic states, in the DFT code, 4 runs (128 to 131 atoms): 144 to 429 s each on 16 vCPUs (AMD EPYC).", "RPBE stresses of the perfect crystal, for its lattice, in the DFT code (1 atoms): 4 s on 16 vCPUs (AMD EPYC).", "RPBE single point, with a search for lower electronic states, in the DFT code, 2 runs (128 to 130 atoms): 19 to 28 s each on one H200.", "RPBE single point, with a search for lower electronic states, in the DFT code, 4 runs (128 to 131 atoms): 100 to 423 s each on 16 vCPUs (AMD EPYC).", "r²SCAN single point, with a search for lower electronic states, in the DFT code, 4 runs (130 to 131 atoms): 43 to 77 s each on one H100.", "RPBE single point, with a search for lower electronic states, in the DFT code (130 atoms): 23 s on one H100.", "r²SCAN relaxation, 4 runs (130 to 131 atoms): 15 to 23 s each on one H200."]}